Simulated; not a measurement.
{"material": "Fd-3m LaNi₂(110) on P3₁21 GeO₂(10-11)", "family": "metals on semiconductors and insulators", "design": {"substrate": "GeO2 P3_121", "film": "LaNi2", "fit": 1}, "method": "One abrupt interface between two stoichiometric slabs in vacuum, at 0 K, with the film strained to the substrate. Indices are on the axes of each space group's standard setting. Each crystal was relaxed beforehand in r²SCAN+rVV10 in VASP. The learned potential PET-MAD ranked its faces and endings, and with D3 chose the arrangement, and but for magnetic metals and some other magnets set the film's thinning and inner displacements and each slab's far face, which DFT holds as they are. r²SCAN+rVV10 in our DFT code (PAW, 480 eV, dipole correction) relaxed up to 6 Å on each side of the interface, and the same atoms of each slab alone, for up to three pairs of endings. The values are those of the pair with the highest work of separation less the cost of its two cuts, which is the potential's less what the bare slabs gain in DFT. Band edges are those of the unstrained bulk crystals in HSE06, plus any spin–orbit shift from r²SCAN in VASP, lined up by the atoms' potentials in each slab's middle, and followed to the interface along any field there.", "check_against_measurements": {"summary": "The barriers were compared with published measurements on 249 pairs, whatever face was measured and with a pair's two barriers related by its measured gap, and were 0.45 eV off for electrons and 0.53 for holes (root mean square), with the largest misses on wide gaps. Their differences between two substrates under one metal beat predicting none, though for electrons only narrowly without the gaps of over 5 eV, but those between two metals on one substrate didn't: they were 0.44 eV off against 0.38, though 70% of those measured at 0.2 eV or more had the right sign. The works were compared with those of 62 pairs, mostly from liquid drops on ceramics or glass and then raised by 28% (the median by which the solid metals' calculated surface energies exceed their liquids' measured surface tensions), and were 0.76 J/m² too high on average, most of all on nitrides, SiC and diamond, and their differences were worse than predicting none (1.04 against 0.54 J/m²). The dipole is unchecked. Where two metals' barriers were calculated to differ by 0.65 eV or more, the measured difference was typically a third of that, so a ranking of metals is the calculation's, and may not hold in real contacts. The 25 electron barriers that were calculated at 0.6 eV or less, with 1.5 eV or more for holes, were 0.5 eV too low on average. About a fifth of the library was added after this comparison: most of its magnets, ordered alloys and semimetals, every crystal of over 24 atoms, and those with Pr, Nd or a noble gas. Eleven electron barriers with those metals, seven of them Cr's, were then 0.77 eV off, or 0.43 without Cr on BN, which was 2.2 eV too low. Three more were stopped unfinished.", "properties": {"electron barrier": {"bar": "missed, with an error in a change of substrate of 0.63 eV, against a bar of 0.40 and 1.31 for predicting no change", "least_change_taken_as_resolved": "0.65 eV"}, "hole barrier": {"bar": "missed, with an error in a change of substrate of 0.80 eV, against a bar of 0.40 and 1.71 for predicting no change", "least_change_taken_as_resolved": "0.8 eV"}}, "failed": {"a barrier's change between two metals on one substrate": "an error of 0.44 eV, against a bar of 0.40 and 0.38 for predicting no change", "work of separation": "an error in a change of 1.04 J/m², against a bar of 0.45 and 0.54 for predicting no change"}}, "known_limit": "Against measurements of liquid metals on crystals with a gap, this method's works of separation did worse than predicting no change. They are those of ideal, clean faces, and can be many times the measured ones, above all on diamond, SiC and nitrides.", "warnings": ["Nothing tests how far the two crystals would react in time, or whether this interface could be grown. Other faces, endings or oxygen contents can give very different values."], "caution": "Some of these results are doubtful; see the notes after them.", "substrate": {"formula": "GeO2", "space_group": "P3_121", "lattice_lengths_A": [4.927, 4.927, 5.651], "face": "(10-11)", "cells_in_the_ending": 1, "outer_planes_before_relaxing": "O, GeO at 0.9 Å, GeO₂ at 1.3 Å, GeO at 1.8 Å", "on_the_relaxed_bare_face": "each element's outermost atom lies at a depth of 0.0 Å for O and 1.0 Å for Ge", "hse06_gap_eV": 5.43, "r2scan_rvv10_gap_without_spin_orbit_coupling_eV": 4.14, "spin_orbit_coupling_included": true, "bare_ionisation_energy_eV": 9.34, "bare_electron_affinity_eV": 3.9}, "film": {"formula": "LaNi2", "space_group": "Fd-3m", "lattice_lengths_A": [7.277, 7.277, 7.277], "face": "(110)", "cells_in_the_ending": 1, "outer_planes_before_relaxing": "La₂Ni₂, Ni₂ at 1.3 Å, La₂Ni₂ at 2.6 Å", "on_the_relaxed_bare_face": "each element's outermost atom lies at a depth of 0.0 Å for La and 0.7 Å for Ni", "note": "The lattice lengths are the unstrained crystal's, and the bare levels the strained film's.", "bare_work_function_eV": 2.77}, "fit": "2 cells of LaNi₂(110) on 2 of GeO₂(10-11), with [1-10] along [1-210], in 69.8 Å² and 168 atoms; the film is strained by −2.7% and −4.2% in the plane and +4.7% along its normal", "values": {"electron_barrier_eV": 0.27, "hole_barrier_eV": 5.16, "work_of_separation_J_per_m2": 3.18, "shortest_distance_across_A": 2.26, "interface_dipole_eV": -1.41}, "standard_errors": {"electron_barrier_eV": 0.2, "hole_barrier_eV": 0.2, "interface_dipole_eV": 0.2}, "definitions": {"electron_barrier_eV": "The substrate's conduction edge less the Fermi level.", "hole_barrier_eV": "The Fermi level less the substrate's valence edge.", "work_of_separation_J_per_m2": "The energy to part the interface into two relaxed slabs, with the film still strained.", "shortest_distance_across_A": "The shortest distance between an atom of the substrate and one of the film.", "interface_dipole_eV": "How far joining raises the film's levels against the substrate's, from where a common vacuum level puts them.", "standard_errors": "Rough allowances for tied endings, a field in a slab, charge in r²SCAN's bands or a semimetal's gap on the k-mesh. They aren't statistical, and leave out the method's own error."}, "search": ["the learned potential PET-MAD, with D3's dispersion, relaxed 32 placings of 2 pairs of endings, and has a work of separation of 3.67 J/m² for this one", "GeO₂ ends, before relaxing and in one cell of its face, in O, GeO at 0.9 Å, GeO₂ at 1.3 Å, GeO at 1.8 Å", "LaNi₂ ends, before relaxing and in one cell of its face, in La₂Ni₂, Ni₂ at 1.3 Å, La₂Ni₂ at 2.6 Å"], "other_endings": ["in the same DFT with LaNi₂ ending in Ni₂, La₂Ni₂ at 1.3 Å, Ni₂ at 2.6 Å, which ranks 0.27 J/m² behind: electron barrier 0.34 eV, hole barrier 5.09 eV, dipole −1.50 eV and work of separation 2.89 J/m², with a bare work function of 2.74 eV for LaNi₂ and Ni–O nearest across (its joined cell's furthest atom, of La, moved 1.89 Å; less sure, for charge in r²SCAN's own bands, states deep in a bare slab's gap, a rearranged joined cell, a rearranged bare slab and the start of a reaction or of mixing)"], "bonding": "shortest distance across 2.26 Å (Ni–Ge, the film's atom first); contacts within 1.17 times their covalent radii and 0.7 Å of both atoms' shortest: Ni–Ge 2.9 per nm² at 2.26–2.35 Å, La–O 12.9 per nm² at 2.40–2.78 Å", "structure": {"cell_A": [[4.927, 0.0, 0.0], [0.0, 14.162, 0.0], [0.0, 0.0, 48.0]], "symbols": "O O Ge O Ge O Ge O O O O Ge O Ge O Ge O O O O Ge O Ge O Ge O O O O Ge O Ge O Ge O O O O Ge O Ge O Ge O O O O Ge O Ge O Ge O O O O Ge O Ge O Ge O O O O Ge O Ge O Ge O O O O Ge O Ge O Ge O O O O Ge O Ge O Ge O O O O Ge O Ge O Ge O O O O Ge O Ge O Ge O O Ni Ni La La Ni Ni Ni Ni La La Ni Ni Ni Ni La La Ni Ni Ni Ni La La Ni Ni Ni Ni La La Ni Ni Ni Ni La La Ni Ni Ni Ni La La Ni Ni Ni Ni La La Ni Ni Ni Ni La La Ni Ni Ni Ni La La Ni Ni", "substrate_atoms": 108, "positions_from_the_learned_potential_A": [[1.52, 1.93, 7.21], [4.48, 4.03, 7.92], [3.96, 14.14, 9.31], [2.32, 5.78, 8.51], [0.6, 2.66, 8.36], [4.75, 6.81, 9.06], [3.93, 5.26, 8.96], [4.39, 1.62, 9.37], [1.4, 3.35, 9.85], [3.9, 4.8, 10.67], [1.8, 6.72, 11.27], [1.16, 2.75, 11.44], [2.0, 1.22, 11.74], [2.81, 5.28, 11.9], [4.5, 2.46, 12.13], [3.62, 1.0, 12.33], [1.73, 4.05, 12.47], [3.76, 5.78, 13.26], [3.76, 0.46, 13.97], [1.73, 2.19, 14.76], [3.56, 5.3, 14.93], [4.37, 3.77, 15.22], [2.73, 0.87, 15.32], [1.91, 5.05, 15.42], [1.1, 3.52, 15.71], [4.19, 6.62, 15.88], [3.76, 1.27, 16.67], [1.3, 3.04, 17.38], [4.19, 4.77, 18.16], [3.56, 0.79, 18.34], [1.91, 6.34, 18.63], [0.26, 3.44, 18.73], [1.91, 0.54, 18.82], [3.56, 6.09, 19.11], [4.19, 2.12, 19.29], [1.3, 3.85, 20.07], [3.76, 5.61, 20.78], [4.19, 0.25, 21.5], [1.15, 3.37, 21.74], [1.94, 1.84, 22.09], [2.75, 6.02, 22.15], [4.41, 3.11, 22.21], [3.62, 1.59, 22.45], [1.79, 4.67, 22.71], [3.71, 6.48, 23.55], [3.89, 1.0, 24.1], [1.81, 2.67, 25.03], [3.72, 5.75, 25.13], [4.6, 4.26, 25.13], [2.88, 1.37, 25.44], [2.15, 5.43, 25.87], [1.07, 3.83, 26.16], [1.9, 14.12, 25.93], [3.75, 1.54, 26.94], [3.99, 9.01, 7.21], [2.02, 11.11, 7.92], [1.49, 7.06, 9.31], [4.78, 12.87, 8.51], [3.07, 9.74, 8.36], [2.28, 13.89, 9.06], [1.46, 12.34, 8.96], [1.93, 8.7, 9.37], [3.87, 10.43, 9.85], [1.43, 11.88, 10.67], [4.27, 13.8, 11.27], [3.62, 9.83, 11.44], [4.47, 8.3, 11.74], [0.34, 12.36, 11.9], [2.04, 9.54, 12.13], [1.15, 8.08, 12.33], [4.19, 11.13, 12.47], [1.3, 12.86, 13.26], [1.3, 7.54, 13.97], [4.19, 9.28, 14.76], [1.1, 12.38, 14.93], [1.91, 10.85, 15.22], [0.26, 7.95, 15.32], [4.37, 12.13, 15.42], [3.56, 10.6, 15.71], [1.73, 13.71, 15.88], [1.3, 8.36, 16.67], [3.76, 10.12, 17.38], [1.73, 11.85, 18.16], [1.1, 7.87, 18.34], [4.37, 13.42, 18.63], [2.73, 10.52, 18.73], [4.37, 7.62, 18.82], [1.1, 13.17, 19.11], [1.73, 9.2, 19.29], [3.76, 10.93, 20.07], [1.3, 12.69, 20.78], [1.68, 7.36, 21.77], [3.53, 10.45, 21.73], [4.33, 8.95, 22.2], [0.22, 13.07, 22.07], [1.88, 10.21, 22.25], [1.07, 8.72, 22.65], [4.17, 11.76, 22.71], [1.34, 13.41, 23.37], [1.22, 8.46, 24.4], [4.15, 9.78, 26.33], [1.29, 12.74, 24.95], [2.23, 11.36, 25.38], [0.4, 8.56, 25.91], [4.67, 12.69, 25.78], [3.54, 11.52, 26.65], [4.44, 6.99, 26.23], [1.44, 8.5, 27.33], [0.18, 3.58, 40.56], [2.65, 7.13, 40.56], [0.18, 7.56, 40.78], [2.64, 10.23, 40.79], [3.87, 5.35, 39.49], [1.41, 5.35, 39.49], [2.64, 7.28, 38.26], [0.18, 3.41, 38.26], [2.64, 4.29, 37.2], [0.18, 6.4, 37.2], [1.41, 8.89, 36.97], [3.87, 8.89, 36.97], [0.18, 3.58, 35.72], [2.64, 7.11, 35.72], [0.18, 7.95, 34.37], [2.64, 9.82, 34.37], [3.87, 5.35, 34.37], [1.41, 5.34, 34.37], [2.66, 7.11, 33.1], [0.16, 3.6, 33.1], [2.6, 4.44, 31.67], [0.23, 6.5, 31.52], [1.44, 8.94, 31.72], [3.89, 8.94, 31.82], [0.19, 3.46, 30.61], [2.76, 7.22, 30.53], [1.41, 6.23, 28.05], [3.35, 9.23, 28.76], [3.97, 5.36, 29.44], [0.63, 3.75, 28.38], [0.18, 10.66, 40.56], [2.65, 0.05, 40.56], [0.18, 0.48, 40.78], [2.64, 3.14, 40.79], [3.87, 12.43, 39.49], [1.41, 12.44, 39.49], [2.64, 0.2, 38.26], [0.18, 10.49, 38.26], [2.64, 11.37, 37.2], [0.18, 13.48, 37.2], [1.41, 1.81, 36.97], [3.87, 1.81, 36.97], [0.18, 10.66, 35.72], [2.64, 0.03, 35.72], [0.18, 0.86, 34.37], [2.64, 2.74, 34.37], [3.87, 12.43, 34.37], [1.41, 12.42, 34.37], [2.63, 14.15, 33.05], [0.18, 10.71, 33.09], [2.62, 11.47, 31.64], [0.12, 13.55, 31.41], [1.43, 1.78, 31.74], [3.84, 1.8, 31.79], [0.15, 10.6, 30.52], [2.62, 0.04, 30.31], [0.33, 14.07, 27.81], [2.97, 2.53, 28.95], [3.75, 12.09, 28.91], [1.4, 12.18, 29.25]], "relaxed_positions_A": [[1.52, 1.93, 7.21], [4.48, 4.03, 7.92], [3.96, 14.14, 9.31], [2.32, 5.78, 8.51], [0.6, 2.66, 8.36], [4.75, 6.81, 9.06], [3.93, 5.26, 8.96], [4.39, 1.62, 9.37], [1.4, 3.35, 9.85], [3.9, 4.8, 10.67], [1.8, 6.72, 11.27], [1.16, 2.75, 11.44], [2.0, 1.22, 11.74], [2.81, 5.28, 11.9], [4.5, 2.46, 12.13], [3.62, 1.0, 12.33], [1.73, 4.05, 12.47], [3.76, 5.78, 13.26], [3.76, 0.46, 13.97], [1.73, 2.19, 14.76], [3.56, 5.3, 14.93], [4.37, 3.77, 15.22], [2.73, 0.87, 15.32], [1.91, 5.05, 15.42], [1.1, 3.52, 15.71], [4.19, 6.62, 15.88], [3.76, 1.27, 16.67], [1.3, 3.04, 17.38], [4.19, 4.77, 18.16], [3.56, 0.79, 18.34], [1.91, 6.34, 18.63], [0.26, 3.44, 18.73], [1.91, 0.54, 18.82], [3.56, 6.09, 19.11], [4.19, 2.12, 19.29], [1.3, 3.85, 20.07], [3.76, 5.61, 20.78], [4.2, 0.24, 21.5], [1.14, 3.36, 21.75], [1.94, 1.83, 22.03], [2.74, 6.04, 22.15], [4.4, 3.1, 22.17], [3.6, 1.57, 22.46], [1.78, 4.68, 22.68], [3.71, 6.49, 23.53], [3.88, 0.99, 24.09], [1.84, 2.7, 24.97], [3.73, 5.74, 25.11], [4.64, 4.27, 25.01], [2.9, 1.41, 25.46], [2.15, 5.43, 25.82], [1.06, 3.84, 26.12], [1.91, 14.17, 25.94], [3.8, 1.61, 26.93], [3.99, 9.01, 7.21], [2.02, 11.11, 7.92], [1.49, 7.06, 9.31], [4.78, 12.87, 8.51], [3.07, 9.74, 8.36], [2.28, 13.89, 9.06], [1.46, 12.34, 8.96], [1.93, 8.7, 9.37], [3.87, 10.43, 9.85], [1.43, 11.88, 10.67], [4.27, 13.8, 11.27], [3.62, 9.83, 11.44], [4.47, 8.3, 11.74], [0.34, 12.36, 11.9], [2.04, 9.54, 12.13], [1.15, 8.08, 12.33], [4.19, 11.13, 12.47], [1.3, 12.86, 13.26], [1.3, 7.54, 13.97], [4.19, 9.28, 14.76], [1.1, 12.38, 14.93], [1.91, 10.85, 15.22], [0.26, 7.95, 15.32], [4.37, 12.13, 15.42], [3.56, 10.6, 15.71], [1.73, 13.71, 15.88], [1.3, 8.36, 16.67], [3.76, 10.12, 17.38], [1.73, 11.85, 18.16], [1.1, 7.87, 18.34], [4.37, 13.42, 18.63], [2.73, 10.52, 18.73], [4.37, 7.62, 18.82], [1.1, 13.17, 19.11], [1.73, 9.2, 19.29], [3.76, 10.93, 20.07], [1.3, 12.69, 20.78], [1.68, 7.36, 21.73], [3.53, 10.45, 21.75], [4.33, 8.94, 22.14], [0.24, 13.08, 22.1], [1.87, 10.21, 22.22], [1.06, 8.71, 22.65], [4.18, 11.76, 22.7], [1.37, 13.41, 23.37], [1.21, 8.46, 24.37], [4.14, 9.77, 26.27], [1.33, 12.78, 24.98], [2.29, 11.4, 25.37], [0.39, 8.55, 25.9], [4.69, 12.71, 25.76], [3.6, 11.52, 26.66], [4.47, 6.97, 26.18], [1.48, 8.48, 27.27], [0.21, 3.53, 40.6], [2.67, 7.08, 40.6], [0.2, 7.51, 40.83], [2.67, 10.18, 40.83], [3.9, 5.3, 39.53], [1.43, 5.31, 39.53], [2.67, 7.23, 38.3], [0.2, 3.37, 38.3], [2.67, 4.24, 37.25], [0.2, 6.35, 37.24], [1.43, 8.84, 37.01], [3.9, 8.84, 37.01], [0.2, 3.53, 35.76], [2.67, 7.06, 35.77], [0.2, 7.9, 34.42], [2.67, 9.77, 34.42], [3.9, 5.3, 34.41], [1.44, 5.29, 34.41], [2.68, 7.07, 33.12], [0.18, 3.58, 33.11], [2.62, 4.39, 31.74], [0.24, 6.48, 31.52], [1.46, 8.9, 31.73], [3.91, 8.94, 31.84], [0.21, 3.37, 30.57], [2.77, 7.2, 30.55], [1.45, 6.22, 28.06], [3.21, 9.33, 28.8], [3.97, 5.29, 29.48], [0.6, 3.76, 28.33], [0.21, 10.61, 40.6], [2.67, 0.0, 40.6], [0.2, 0.43, 40.83], [2.67, 3.1, 40.83], [3.9, 12.38, 39.53], [1.43, 12.39, 39.53], [2.67, 0.15, 38.3], [0.2, 10.45, 38.3], [2.67, 11.32, 37.25], [0.2, 13.43, 37.24], [1.43, 1.76, 37.01], [3.9, 1.76, 37.01], [0.2, 10.61, 35.76], [2.67, -0.02, 35.77], [0.2, 0.82, 34.42], [2.67, 2.69, 34.42], [3.9, 12.38, 34.41], [1.44, 12.37, 34.41], [2.65, 14.11, 33.11], [0.2, 10.67, 33.12], [2.63, 11.44, 31.68], [0.15, 13.5, 31.5], [1.45, 1.75, 31.77], [3.86, 1.76, 31.82], [0.18, 10.59, 30.54], [2.66, -0.0, 30.4], [0.35, 14.08, 27.9], [2.95, 2.49, 28.98], [3.76, 12.13, 28.92], [1.4, 12.21, 29.29]], "largest_force_eV_per_A": 0.028}, "notes_on_the_results": {"warnings": ["Alone, the slab of GeO₂ carries a field, by which its bare levels were moved 0.28 eV.", "Alone, the slab of GeO₂ has states deep in its gap, as a face that isn't fully reconstructed does. Its bare levels, the dipole and the work may therefore be far from a real surface's, and so may the line-up where the crystals hardly bond.", "The Fermi level has reached r²SCAN's own conduction band, whose carriers hold it back, so the barriers are less sure. The edges are read just behind the relaxed atoms.", "The joined cell has rearranged, moving an atom of O in GeO₂ by 1.3 Å and an atom of La in LaNi₂ by 2.3 Å, and another search could end elsewhere.", "The crystals have begun to react or mix, and the values include that. These atoms have lost at least half of their shortest bonds to their own crystal, and are bonded to the other: 1 Ni of LaNi₂ (from Ni to Ge).", "Alone, the slab of GeO₂ has rearranged, moving an atom of O by 1.7 Å. Its bare levels are that slab's, and the work is measured against it."]}, "run_times": ["structure search with the learned potential PET-MAD and D3 (168 atoms): 538 s on 16 vCPUs (AMD EPYC).", "r²SCAN+rVV10 potentials and edges of a bulk crystal in our DFT code (9 atoms): 4 s on 16 vCPUs (AMD EPYC).", "HSE06 band edges of a bulk crystal in our DFT code (9 atoms): 9 s on 16 vCPUs (AMD EPYC).", "r²SCAN+rVV10 relaxation of a slab in our DFT code, 2 runs (108 to 168 atoms): 263 to 748 s each on 16 vCPUs (AMD EPYC).", "r²SCAN+rVV10 single point of a slab in our DFT code, 2 runs (108 to 168 atoms): 109 to 417 s each on 16 vCPUs (AMD EPYC).", "r²SCAN+rVV10 relaxation of a slab in our DFT code, 3 runs (60 to 168 atoms): 640 to 5,281 s each on 16 vCPUs (AMD EPYC).", "r²SCAN+rVV10 single point of a slab in our DFT code, 3 runs (60 to 168 atoms): 333 to 3,122 s each on 16 vCPUs (AMD EPYC, Intel Xeon)."]}